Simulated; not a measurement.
{"reaction": "Ru(CH2CHCH2)2(cod) + AlH3 → RuH(CH2CHCH2)(cod) + AlH2(CH2CHCH2)", "what": "Exchange of ligands in the gas: CH2CHCH2 on Ru changes places with H on the Al of AlH3.", "abbreviations": {"cod": "1,5-cyclooctadiene, C8H12", "CH2CHCH2": "allyl"}, "about": "One reaction of two uncharged molecules in the gas. The first is a precursor for atomic layer or chemical vapour deposition, a fragment of one or the product of its earlier exchanges, and the other a co-reactant, etchant, by-product or radical that it may meet. Such reactions run where doses overlap, and are only analogues of those on a surface. The reaction was listed by rule, so the same pair may react faster in another way, and its molecules may never have been made. Each is taken as a monomer, though some, such as BH3 and many of Al's, dimerise. Formulas show which atoms are joined, and no multiple bonds.", "method": {"program": "PySCF 2.15.1, in Gaussian basis sets with density fitting. Elements beyond Kr have scalar-relativistic core potentials, and lighter ones no relativity.", "search": "The learned potential OrbMol-v2 searched each molecule's shapes, conformers and spins. It sought the path from random guesses with the bonds half made, and by drawing the free molecules together, and followed each saddle down on both sides. Isomers of one complex are taken to interconvert freely.", "structures": "The lowest few forms of each molecule and the lowest path's saddles were relaxed in ωB97X-D3(BJ), in def2-TZVP with def2-SVP on C and H. So were that path's intermediates, and the reactants' complex and the deepest one where the potential binds them by over 34 kJ/mol, in one whole spin. That functional also gave the harmonic vibrations (by finite differences), the dipoles, the Mayer bond orders and the Hirshfeld charges, whose free atoms are spherical, spin-restricted Hartree–Fock ones.", "energies": "Single points on those structures in def2-TZVPD, with no counterpoise correction. ωB97M-V is the main method, and each molecule has the spin that is lowest in it. Open shells are unrestricted, and so is a singlet saddle, pair's complex or molecule with a partly filled d shell, where ωB97X-D3(BJ) finds that lower. Those states were tested for stability only in that functional, from which the others start. The d⁰ molecules of Cr, Ru and Os were tested too, unless a doubt says otherwise, but are taken as open shells only where all four functionals prefer that by 8 kJ/mol or more, since exact exchange favours it. Other singlet molecules are restricted and untested. r²SCAN has no exact exchange, and usually puts barriers too low. Spin–orbit coupling is left out, but for the levels of free O, OH and halogen atoms, which are from separate first-order PBE0 runs in our DFT code.", "thermal_terms": "Ideal gases at 1 bar, of rigid rotors with unscaled harmonic vibrations, each in one conformer. The entropy of modes under about 100 cm⁻¹ is damped by Grimme's formula. All the methods share these terms.", "rates": "Transition-state theory from the free reactants over each saddle, with Eckart's tunnelling. That is in series with their meeting, as hard spheres 5 Å across, and with the products' parting, by detailed balance with such a meeting (or for a single product, with its falling apart at kT/h). They're forward rates, in the limit of high pressure, with any complex in a steady state. An error of 10 kJ/mol changes one eightfold at 300 °C. The shared entropies' error can be tenfold too, and isn't in the spread."}, "known_errors": ["Against measurements on small molecules, ωB97M-V missed three of our five marks. Its reaction enthalpies are off by 7 kJ/mol on average (8%) in 27 cases with no transition metal, which passed, and by 20 (24%) in 14 with one, which missed. Its 16 rates of abstraction are off threefold on average, which passed. Its 12 other rates are off twentyfold, and their changes between like cases by 106%, which missed. The worst are its only two of transition metals: Ti(NMe2)4 with NH3 is ten million times too slow, for no known reason, and Fe(CO)4 with H2, which changes spin, 20,000 times too fast. Its 20 activation energies are off by 7 kJ/mol (42%), which missed. In that order CCSD(T), which lacks that Ti case, is off by 6%, 16%, elevenfold, eightfold and 21%. Four more cases have no calculated rate. Nearly all the rates are of silanes and germanes, and none is of Mo, W, Ru, Rh or Ir, nor of an exchange between centres, a silylation, an addition to an oxo or a transfer of O.", "In 47 random cases with a rate, most of them small, a separate search from other random starts gave one over ten times higher in 1 (2%), by 300,000 times, and over ten times lower in 2.", "DFT refines only the potential's lowest saddle for a stage, unless that fails. "], "molecules": {"Ru(CH2CHCH2)2(cod)": {"spin": "singlet", "reacting_bonds": ["Ru–C 2.17 Å, order 0.49; summed over that group's 3 donor atoms, 1.85"], "charges_e": ["Ru +0.40"], "dipole_D": 0.11, "symmetry_number": 2}, "AlH3": {"spin": "singlet", "reacting_bonds": ["Al–H 1.59 Å, order 0.95"], "charges_e": ["Al +0.49"], "dipole_D": 0.0, "symmetry_number": 6}, "RuH(CH2CHCH2)(cod)": {"spin": "singlet", "reacting_bonds": ["Ru–H 1.53 Å, order 0.92"], "charges_e": ["Ru +0.35"], "dipole_D": 1.11, "symmetry_number": 1}, "AlH2(CH2CHCH2)": {"spin": "singlet", "reacting_bonds": ["Al–C 2.01 Å, order 0.87; summed over that group's 3 donor atoms, 1.56"], "charges_e": ["Al +0.39"], "dipole_D": 1.61, "symmetry_number": 1}}, "reaction_enthalpy_at_298_K_kJ_mol": {"ωB97M-V": 48.8, "PW6B95-D3(BJ)": 44.5, "PBE0-D3(BJ)": 34.5, "r²SCAN-D4": 29.9, "range": "18.9 kJ/mol, 48% of their mean size", "signs": "agree"}, "of_which_zero_point_kJ_mol": -5.1, "reaction_entropy_at_298_K_J_mol_K": 75.6, "ωB97M-V_reaction_free_energy_at_1_bar_kJ_mol": {"100 °C": 20.9, "200 °C": 13.7, "300 °C": 6.6, "400 °C": -0.6}, "paths": [{"whole_spin": "singlet", "tries": 264, "path": "The lowest found. A lower one may exist.", "stages": [{"imaginary_mode_cm-1": "177i", "enthalpy_over_the_free_reactants_at_298_K_kJ_mol": {"ωB97M-V": 44.8, "PW6B95-D3(BJ)": 31.4, "PBE0-D3(BJ)": 31.3, "r²SCAN-D4": 26.8, "range": "18.0 kJ/mol, 54% of their mean size", "signs": "agree"}, "of_which_zero_point_kJ_mol": 5.0, "entropy_at_298_K_J_mol_K": -142.1, "parting": ["Ru–C 2.25 Å, order 0.62; summed over that group's 3 donor atoms, 0.94", "Al–H 1.59 Å, order 0.85"], "forming": ["Ru–H 2.97 Å, order 0.05", "Al–C 2.20 Å, order 0.53; summed over that group's 3 donor atoms, 0.60"], "charge_on_the_first_reactants_atoms_e": 0.31, "structure_Å": "Ru 0.00 0.00 0.00; C -0.69 -2.11 0.09; H 0.01 -2.75 -0.44; H -1.01 -2.47 1.07; C -1.62 -1.32 -0.63; H -2.55 -1.02 -0.13; C -1.23 -0.60 -1.77; H -1.94 0.11 -2.20; H -0.52 -1.02 -2.49; C -0.30 2.16 -0.57; H -0.25 2.26 -1.65; H 0.41 2.77 -0.01; C -1.59 2.03 -0.02; H -2.41 1.77 -0.70; C -1.93 2.13 1.34; H -1.20 2.57 2.03; H -2.97 2.43 1.53; C 1.40 0.81 1.42; H 0.86 1.52 2.05; C 1.20 -0.55 1.71; H 0.50 -0.78 2.52; C 2.19 -1.65 1.39; H 3.04 -1.60 2.09; H 1.69 -2.62 1.59; C 2.65 -1.60 -0.06; H 3.60 -1.04 -0.16; H 2.87 -2.62 -0.42; C 1.61 -0.97 -0.98; H 1.22 -1.65 -1.75; C 1.61 0.40 -1.32; H 1.24 0.66 -2.32; C 2.63 1.38 -0.76; H 3.62 1.17 -1.20; H 2.36 2.39 -1.09; C 2.69 1.34 0.78; H 3.54 0.73 1.12; H 2.89 2.35 1.17; Al -2.72 0.33 2.32; H -3.06 1.00 3.73; H -3.94 -0.03 1.33; H -1.59 -0.80 2.38"}, {"no_saddle_in_DFT": "The potential has one between an intermediate with both the old and the new bonds and the products' complex. DFT converged no saddle from it.", "electronic_energy_of_the_potentials_saddle_over_the_free_reactants_kJ_mol": {"ωB97M-V": -37.0, "PW6B95-D3(BJ)": -43.4, "PBE0-D3(BJ)": -47.9, "r²SCAN-D4": -38.7, "range": "10.9 kJ/mol, 26% of their mean size", "signs": "agree"}}], "lowest_complexes_found": [{"what": "the products' complex", "enthalpy_over_the_free_reactants_at_298_K_kJ_mol": {"ωB97M-V": -151.7, "PW6B95-D3(BJ)": -147.6, "PBE0-D3(BJ)": -158.6, "r²SCAN-D4": -150.0, "range": "11.0 kJ/mol, 7% of their mean size", "signs": "agree"}, "entropy_at_298_K_J_mol_K": -124.2, "parting": ["Ru–C 3.97 Å, order 0.00", "Al–H 1.79 Å, order 0.45"], "forming": ["Ru–H 1.68 Å, order 0.49", "Al–C 1.97 Å, order 0.96; summed over that group's 3 donor atoms, 1.18"], "other_bonds_between_the_two": ["Ru–Al 2.45 Å, order 0.54", "Ru–H 1.69 Å, order 0.49"], "charge_on_the_first_reactants_atoms_e": 0.0}, {"what": "an intermediate with both the old and the new bonds", "enthalpy_over_the_free_reactants_at_298_K_kJ_mol": {"ωB97M-V": -83.8, "PW6B95-D3(BJ)": -88.7, "PBE0-D3(BJ)": -92.0, "r²SCAN-D4": -89.8, "range": "8.2 kJ/mol, 9% of their mean size", "signs": "agree"}, "entropy_at_298_K_J_mol_K": -142.2, "parting": ["Ru–C 2.33 Å, order 0.53; summed over that group's 3 donor atoms, 0.78", "Al–H 1.72 Å, order 0.35"], "forming": ["Ru–H 1.65 Å, order 0.55", "Al–C 2.01 Å, order 0.83; summed over that group's 3 donor atoms, 0.94"], "other_bonds_between_the_two": ["Ru–Al 3.07 Å, order 0.26"], "charge_on_the_first_reactants_atoms_e": 0.17}, {"what": "the reactants' complex", "enthalpy_over_the_free_reactants_at_298_K_kJ_mol": {"ωB97M-V": -38.8, "PW6B95-D3(BJ)": -42.4, "PBE0-D3(BJ)": -44.2, "r²SCAN-D4": -43.1, "range": "5.4 kJ/mol, 13% of their mean size", "signs": "agree"}, "entropy_at_298_K_J_mol_K": -137.0, "parting": ["Ru–C 2.15 Å, order 0.47; summed over that group's 3 donor atoms, 1.73", "Al–H 1.59 Å, order 0.95"], "forming": ["Ru–H 4.54 Å, order 0.00", "Al–C 2.47 Å, order 0.25; summed over that group's 3 donor atoms, 0.41"], "charge_on_the_first_reactants_atoms_e": 0.24}]}], "rates": {"°C": [100, 200, 300, 400], "log10_rate_constant_cm3_per_molecule_and_s": {"ωB97M-V": [-20.2, -18.7, -17.7, -17.0], "PW6B95-D3(BJ)": [-18.3, -17.2, -16.5, -16.0], "PBE0-D3(BJ)": [-18.3, -17.2, -16.5, -16.0], "r²SCAN-D4": [-17.6, -16.7, -16.1, -15.6], "range": [2.6, 2.0, 1.6, 1.4]}, "ωB97M-V_log10_chance_per_collision": [-10.8, -9.4, -8.5, -7.8], "ωB97M-V_limited_at_300_°C_by": "a saddle", "ωB97M-V_tunnelling_factor_at_the_highest_saddle": [1.0, 1.0, 1.0, 1.0]}, "doubts": ["Some of these results are doubtful; see the notes after them."], "notes_on_the_results": {"doubts": ["A stage of the singlet path has no saddle in DFT, and its rate takes that stage to be no bottleneck.", "At 100 °C and 1 bar a complex's free energy in ωB97M-V is 104 kJ/mol under both the free reactants' and the products'. So once collisions have cooled it the pair can be held there, and the products may come far more slowly than this rate, which counts only free reactants."]}, "run_times": ["search over shapes, conformers and spins, with the learned potential OrbMol-v2, 2 runs (30 to 37 atoms): 175 to 225 s each on 16 vCPUs (AMD EPYC).", "ωB97X-D3(BJ) relaxations and vibrations, and single points in four functionals, in PySCF (37 atoms): 7,292 s on 16 vCPUs (AMD EPYC).", "search over shapes, conformers and spins, with the learned potential OrbMol-v2, 2 runs (4 to 11 atoms): 13 to 35 s each on 4 vCPUs (Intel Xeon).", "ωB97X-D3(BJ) relaxations and vibrations, and single points in four functionals, in PySCF, 2 runs (4 to 11 atoms): 15 to 243 s each on 4 vCPUs (AMD EPYC).", "ωB97X-D3(BJ) relaxations and vibrations, and single points in four functionals, in PySCF (30 atoms): 4,984 s on 8 vCPUs (AMD EPYC).", "search for a reaction's path, with the learned potential OrbMol-v2, 2 runs (41 atoms): 4,679 to 5,817 s each on 16 vCPUs (AMD EPYC).", "ωB97X-D3(BJ) saddle search and vibrations, and single points in four functionals, in PySCF (41 atoms): 11,014 s on 16 vCPUs (Intel Xeon).", "a saddle search in PySCF, with no result as it passed its time limit: 60,004 s on 16 vCPUs (AMD EPYC).", "ωB97X-D3(BJ) saddle search and vibrations, and single points in four functionals, in PySCF (41 atoms): 28,663 s on 32 vCPUs (AMD EPYC).", "ωB97X-D3(BJ) relaxation of a complex, its vibrations, and single points in four functionals, in PySCF, 3 runs (41 atoms): 12,015 to 14,856 s each on 16 vCPUs (AMD EPYC)."]}